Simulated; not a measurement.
{"formula": "PtZr6Br15", "space_group": "Im-3m", "property": "plasma frequency and Fermi velocity", "method": {"name": "r²SCAN+rVV10", "program": "The DFT code and BoltzTraP2 26.3.1", "known_error": "In our tests on 28 metals, its plasma frequencies missed the measured ones by 13% in the median and were mostly too high, most of all in the magnets Fe and FeSn, at 1.7 and 2.6 times the measured."}, "notes": ["BoltzTraP2 interpolated the bands from 47 irreducible k-points. The sums over the Fermi surface are at 300 K, without spin–orbit coupling. The plasma frequency is Drude's, unscreened. All electrons are taken to have one mean free path λ, which isn't calculated. Correlations that make electrons heavier are left out."], "structure": {"cell": {"a": 10.777}, "sites": [["Pt", "2a", 0, 0, 0], ["Zr", "12e", 0.2426, 0, 0], ["Br", "6b", 0, 0.5, 0.5], ["Br", "24h", 0, 0.2502, 0.2502]], "relaxed_in": "r²SCAN+rVV10", "starting_structure": "a guess, made by putting other elements into another crystal's structure, and relaxing or resizing it with learned potentials"}, "values": {"plasma_frequency_eV": 1.13, "rms_fermi_velocity_1e5_m_per_s": 1.67, "resistivity_times_mean_free_path_1e-16_ohm_m2": 66.0}, "ground_state": {"method": "r²SCAN+rVV10", "program": "dft", "energy_above_hull_meV_per_atom": 7, "magnetic_order": "none"}, "notes_on_the_results": {"notes": ["On their own k-mesh, these sums have 0.50 states per eV and atom at the Fermi level.", "The remaining notes are on the crystal's structure and ground state.", "The ground state's Fermi level lies about 0.1 eV above a gap of about 1.1 eV, with 1 electron between them for every 22 atoms."]}, "run_times": {"this_property": ["r²SCAN+rVV10 single point with band energies, 5 runs (22 atoms, 5×5×5 k-mesh): from 13 s (bands at 10 k-points) to 66 s (bands at 320 k-points) on 16 vCPUs (Intel Xeon), summing to 2.9 min.", "BoltzTraP2, band interpolation and Boltzmann transport, 3 runs (22 atoms, 9 bands): from 3 s (10 irreducible k-points) to 4 s (47 irreducible k-points) on 4 vCPUs (AMD EPYC), summing to 11 s.", "Together these used 48 vCPU-minutes."]}}